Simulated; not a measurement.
{"material": "A monolayer of TiOI₂, of NbOI₂'s type, with 180° walls", "series": ["180° walls in monolayers of NbOI₂'s type, with X and I: the element X changes", "180° walls in monolayers of NbOI₂'s type, with Ti and X: the element X changes"], "method": "Plane-wave PAW DFT in VASP, with static nuclei and no spin or spin–orbit coupling, for a free-standing layer. The layer's type of structure is assumed, and it may never have been made in that form. Stripes of the two polarities, with two uncharged walls along the first lattice vector, are relaxed in r²SCAN+rVV10, PBEsol and LDA, each on its own uniform layer's lattice, at 500 eV and 7×1 k-points in the wider cell. The starts aren't shaken, so a wall may be at a minimum or at the top of its barrier to motion, and no reconstruction was searched for. The FFT grids are set by hand, so that compared runs share them, and VASP warns wherever one is under its accurate size.", "definitions": "The layer has metal–oxygen chains along x, which halogens bridge along y, in a rectangular cell of 8 atoms. Its polar shift is the metals' along x, from midway between their oxygens. The pairing is the difference between the long and short metal–metal distances along y. A wall's energy is half the stripes' over the uniform layer's in the same cell, per length, and is negative if stripes are preferred. It's a lone wall's only where the stripes reach nearly the whole uniform shift. Its width is twice the uniform shift over the steepest gradient between rows, and so can't be much under their spacing.", "known_errors": ["These walls weren't checked against measurements. Their energy follows the depth of the polar well, which differs widely between the methods."], "doubts": ["Some of these results are doubtful; see the notes after them."], "walls that start between two chains, in a period of 2 cells": {"energy_of_a_wall_meV_per_A": {"r²SCAN+rVV10": 0.35, "PBEsol": 0.63, "LDA": 0.1}, "share_of_the_uniform_shift_that_the_stripes_reach": {"r²SCAN+rVV10": 1.0, "PBEsol": 0.99, "LDA": 0.97}, "r²SCAN+rVV10": {"distance_between_walls_A": 7.8, "polar_shift_of_each_row_A": [-0.198, -0.198, 0.198, 0.198], "polar_shift_with_no_walls_A": 0.199}}, "walls that start between two chains, in a period of 4 cells": {"energy_of_a_wall_meV_per_A": {"r²SCAN+rVV10": 0.36, "PBEsol": 0.66, "LDA": 0.11}, "width_A": {"r²SCAN+rVV10": 3.9, "PBEsol": 3.9, "LDA": 4.1}, "share_of_the_uniform_shift_that_the_stripes_reach": {"r²SCAN+rVV10": 1.0, "PBEsol": 1.0, "LDA": 0.98}, "r²SCAN+rVV10": {"distance_between_walls_A": 15.6, "polar_shift_of_each_row_A": [-0.198, -0.198, 0.198, 0.198, 0.198, 0.198, -0.198, -0.198], "polar_shift_with_no_walls_A": 0.199}}, "methods_agree_on_its_energy's_sign": "yes", "r²SCAN+rVV10_structure_of_the_wider_stripes_with_walls_between_two_chains": {"cell_A": [[3.8097, 0.0, 0.0], [0.0, 31.2461, 0.0], [0.0, 0.0, 18.0]], "fractional_positions": {"Ti": "0.9544 0.9375 0.5000; 0.9558 0.0625 0.5000; 0.0705 0.1875 0.5000; 0.0719 0.3125 0.5000; 0.0719 0.4375 0.5000; 0.0705 0.5625 0.5000; 0.9558 0.6875 0.5000; 0.9544 0.8125 0.5000", "O": "0.5065 0.9375 0.5000; 0.5078 0.0625 0.5000; 0.5185 0.1875 0.5000; 0.5198 0.3125 0.5000; 0.5198 0.4375 0.5000; 0.5185 0.5625 0.5000; 0.5078 0.6875 0.5000; 0.5065 0.8125 0.5000", "I": "0.0131 0.0000 0.6108; 0.0131 0.0000 0.3892; 0.0132 0.1250 0.6109; 0.0132 0.1250 0.3891; 0.0132 0.2500 0.6108; 0.0132 0.2500 0.3892; 0.0137 0.3750 0.6108; 0.0137 0.3750 0.3892; 0.0132 0.5000 0.6108; 0.0132 0.5000 0.3892; 0.0132 0.6250 0.6109; 0.0132 0.6250 0.3891; 0.0131 0.7500 0.6108; 0.0131 0.7500 0.3892; 0.0126 0.8750 0.6108; 0.0126 0.8750 0.3892"}}, "notes_on_the_results": {"doubts": ["In LDA the gap closes in the stripes, so their energies depend more on the k-mesh."]}, "run_times": ["r²SCAN+rVV10 relaxation in VASP, 6 runs (8 to 16 atoms): 685 to 5,391 s each on 16 vCPUs (AMD EPYC, Intel Xeon).", "r²SCAN+rVV10 relaxation in VASP, 4 runs (8 to 32 atoms): 818 to 2,200 s each on 32 vCPUs (AMD EPYC, Intel Xeon).", "r²SCAN+rVV10 single points in VASP, 3 runs (16 atoms): 449 to 868 s each on 16 vCPUs (AMD EPYC, Intel Xeon).", "r²SCAN+rVV10 single points in VASP, 3 runs (32 atoms): 800 to 1,368 s each on 32 vCPUs (AMD EPYC).", "PBEsol relaxation in VASP, 2 runs (8 atoms): 482 to 1,382 s each on 8 vCPUs (Intel Xeon).", "PBEsol relaxation in VASP, 4 runs (8 to 16 atoms): 232 to 1,231 s each on 16 vCPUs (AMD EPYC).", "PBEsol relaxation in VASP, 3 runs (32 atoms): 407 to 4,501 s each on 32 vCPUs (AMD EPYC).", "LDA relaxation in VASP, 3 runs (8 atoms): 406 to 1,814 s each on 8 vCPUs (Intel Xeon).", "LDA relaxation in VASP, 4 runs (8 to 16 atoms): 452 to 1,098 s each on 16 vCPUs (AMD EPYC, Intel Xeon).", "LDA relaxation in VASP, 3 runs (32 atoms): 802 to 1,606 s each on 32 vCPUs (AMD EPYC, Intel Xeon)."]}